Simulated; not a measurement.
{"material": "Pbcn Mo₂C(010) on P-1 CaGe₂O₅(010)", "family": "metals on semiconductors and insulators", "design": {"substrate": "CaGe2O5", "film": "Mo2C", "fit": 1}, "method": "One abrupt interface between two stoichiometric slabs in vacuum, at 0 K, with the film strained to the substrate. Indices are on the axes of each space group's standard setting. Each crystal was relaxed beforehand in r²SCAN+rVV10 in VASP. The learned potential PET-MAD ranked its faces and endings, and with D3 chose the arrangement, and but for magnetic metals and some other magnets set the film's thinning and inner displacements and each slab's far face, which DFT holds as they are. r²SCAN+rVV10 in our DFT code (PAW, 480 eV, dipole correction) relaxed up to 6 Å on each side of the interface, and the same atoms of each slab alone, for up to three pairs of endings. The values are those of the pair with the highest work of separation less the cost of its two cuts, which is the potential's less what the bare slabs gain in DFT. Band edges are those of the unstrained bulk crystals in HSE06, plus any spin–orbit shift from r²SCAN in VASP, lined up by the atoms' potentials in each slab's middle, and followed to the interface along any field there.", "check_against_measurements": {"summary": "The barriers were compared with published measurements on 249 pairs, whatever face was measured and with a pair's two barriers related by its measured gap, and were 0.45 eV off for electrons and 0.53 for holes (root mean square), with the largest misses on wide gaps. Their differences between two substrates under one metal beat predicting none, though for electrons only narrowly without the gaps of over 5 eV, but those between two metals on one substrate didn't: they were 0.44 eV off against 0.38, though 70% of those measured at 0.2 eV or more had the right sign. The works were compared with those of 62 pairs, mostly from liquid drops on ceramics or glass and then raised by 28% (the median by which the solid metals' calculated surface energies exceed their liquids' measured surface tensions), and were 0.76 J/m² too high on average, most of all on nitrides, SiC and diamond, and their differences were worse than predicting none (1.04 against 0.54 J/m²). The dipole is unchecked. Where two metals' barriers were calculated to differ by 0.65 eV or more, the measured difference was typically a third of that, so a ranking of metals is the calculation's, and may not hold in real contacts. The 25 electron barriers that were calculated at 0.6 eV or less, with 1.5 eV or more for holes, were 0.5 eV too low on average. About a fifth of the library was added after this comparison: most of its magnets, ordered alloys and semimetals, every crystal of over 24 atoms, and those with Pr, Nd or a noble gas. Eleven electron barriers with those metals, seven of them Cr's, were then 0.77 eV off, or 0.43 without Cr on BN, which was 2.2 eV too low. Three more were stopped unfinished.", "properties": {"electron barrier": {"bar": "missed, with an error in a change of substrate of 0.63 eV, against a bar of 0.40 and 1.31 for predicting no change", "least_change_taken_as_resolved": "0.65 eV"}, "hole barrier": {"bar": "missed, with an error in a change of substrate of 0.80 eV, against a bar of 0.40 and 1.71 for predicting no change", "least_change_taken_as_resolved": "0.8 eV"}}, "failed": {"a barrier's change between two metals on one substrate": "an error of 0.44 eV, against a bar of 0.40 and 0.38 for predicting no change", "work of separation": "an error in a change of 1.04 J/m², against a bar of 0.45 and 0.54 for predicting no change"}}, "known_limit": "Against measurements of liquid metals on crystals with a gap, this method's works of separation did worse than predicting no change. They are those of ideal, clean faces, and can be many times the measured ones, above all on diamond, SiC and nitrides.", "warnings": ["Nothing tests how far the two crystals would react in time, or whether this interface could be grown. Other faces, endings or oxygen contents can give very different values."], "caution": "Some of these results are doubtful; see the notes after them.", "substrate": {"formula": "CaGe2O5", "space_group": "P-1", "lattice_lengths_A": [5.413, 5.526, 6.858], "face": "(010)", "cells_in_the_ending": 1, "outer_planes_before_relaxing": "O, CaGeO at 1.6 Å, O at 2.0 Å, O₂ at 2.7 Å (the cut goes through a plane of CaGeO₂, and leaves it partly filled, with O)", "on_the_relaxed_bare_face": "each element's outermost atom lies at a depth of 0.0 Å for O, 1.1 Å for Ca and 1.2 Å for Ge", "hse06_gap_eV": 4.67, "r2scan_rvv10_gap_without_spin_orbit_coupling_eV": 3.48, "spin_orbit_coupling_included": true, "bare_ionisation_energy_eV": 8.84, "bare_electron_affinity_eV": 4.17}, "film": {"formula": "Mo2C", "space_group": "Pbcn", "lattice_lengths_A": [4.721, 6.046, 5.207], "face": "(010)", "cells_in_the_ending": 1, "outer_planes_before_relaxing": "Mo₂C, Mo₂C at 1.5 Å", "on_the_relaxed_bare_face": "each element's outermost atom lies at a depth of 0.0 Å for C and 0.2 Å for Mo", "note": "The lattice lengths are the unstrained crystal's, and the bare levels the strained film's.", "bare_work_function_eV": 4.45}, "fit": "3 cells of Mo₂C(010) on 2 of CaGe₂O₅(010), with [101] along [001], in 72.7 Å² and 200 atoms; the film is strained by +1.3% and −2.7% in the plane and +1.0% along its normal", "values": {"electron_barrier_eV": 1.16, "hole_barrier_eV": 3.51, "work_of_separation_J_per_m2": 2.25, "shortest_distance_across_A": 1.84, "interface_dipole_eV": -0.88}, "standard_errors": {}, "definitions": {"electron_barrier_eV": "The substrate's conduction edge less the Fermi level.", "hole_barrier_eV": "The Fermi level less the substrate's valence edge.", "work_of_separation_J_per_m2": "The energy to part the interface into two relaxed slabs, with the film still strained.", "shortest_distance_across_A": "The shortest distance between an atom of the substrate and one of the film.", "interface_dipole_eV": "How far joining raises the film's levels against the substrate's, from where a common vacuum level puts them."}, "search": ["the learned potential PET-MAD, with D3's dispersion, relaxed 32 placings of 2 pairs of endings, and has a work of separation of 2.10 J/m² for this one", "CaGe₂O₅ ends, before relaxing and in one cell of its face, in O, CaGeO at 1.6 Å, O at 2.0 Å, O₂ at 2.7 Å (the cut goes through a plane of CaGeO₂, and leaves it partly filled, with O)", "Mo₂C ends, before relaxing and in one cell of its face, in Mo₂C, Mo₂C at 1.5 Å"], "other_endings": ["in the same DFT with Mo₂C ending in another arrangement of the same planes, which ranks 0.21 J/m² behind: electron barrier 0.82 eV, hole barrier 3.85 eV, dipole −0.71 eV and work of separation 2.04 J/m², with a bare work function of 4.27 eV for Mo₂C and Mo–O nearest across (its joined cell's furthest atom, of O, moved 2.06 Å; less sure, for a rearranged joined cell and the start of a reaction or of mixing)"], "bonding": "shortest distance across 1.84 Å (Mo–O, the film's atom first); contacts within 1.17 times their covalent radii and 0.7 Å of both atoms' shortest: Mo–O 5.5 per nm² at 1.84–2.19 Å, Mo–Ge 4.1 per nm² at 2.61–2.87 Å, C–Ca 1.4 per nm² at 2.62 Å", "structure": {"cell_A": [[1.399, 6.714, 0.0], [-10.825, 0.0, 0.0], [0.0, 0.0, 46.08]], "symbols": "O Ca Ge O O O O Ge Ge O O O O Ge Ca O O Ca Ge O O O O Ge Ge O O O O Ge Ca O O Ca Ge O O O O Ge Ge O O O O Ge Ca O O Ca Ge O O O O Ge Ge O O O O Ge Ca O O Ca Ge O O O O Ge Ge O O O O Ge Ca O O Ca Ge O O O O Ge Ge O O O O Ge Ca O O Ca Ge O O O O Ge Ge O O O O Ge Ca O O Ca Ge O O O O Ge Ge O O O O Ge Ca O Mo Mo C C Mo Mo Mo Mo C C Mo Mo Mo Mo C C Mo Mo Mo Mo C C Mo Mo Mo Mo C C Mo Mo Mo Mo C C Mo Mo Mo Mo C C Mo Mo Mo Mo C C Mo Mo Mo Mo C C Mo Mo Mo Mo C C Mo Mo Mo Mo C C Mo Mo Mo Mo C C Mo Mo", "substrate_atoms": 128, "positions_from_the_learned_potential_A": [[-2.48, 3.0, 6.87], [-2.75, 1.07, 8.01], [-2.01, 4.18, 8.01], [-0.59, 5.29, 8.0], [-3.16, 5.44, 8.49], [-1.71, 2.98, 9.34], [-0.8, 0.6, 9.06], [0.63, 5.43, 9.39], [-0.19, 2.08, 9.86], [-10.02, 3.57, 9.74], [-3.85, 1.28, 10.21], [-0.86, 5.52, 10.78], [-3.72, 5.6, 11.13], [-2.24, 6.54, 11.18], [-2.86, 3.34, 11.24], [-0.89, 1.82, 11.5], [-3.23, 0.34, 12.84], [0.14, 5.71, 13.03], [-0.39, 2.42, 13.04], [-4.33, 3.38, 13.06], [-1.66, 3.58, 13.45], [-0.21, 1.02, 14.08], [-3.38, 5.36, 14.27], [-3.24, 3.58, 14.62], [-3.94, 0.22, 14.62], [-3.09, 1.8, 14.97], [-0.85, 6.14, 15.17], [0.6, 3.58, 15.79], [-2.15, 3.78, 16.19], [-0.67, 4.74, 16.21], [-1.2, 1.45, 16.22], [-4.65, 0.1, 16.41], [-0.21, 5.27, 17.81], [-3.65, 3.92, 18.0], [-4.18, 0.63, 18.01], [-2.71, 1.59, 18.03], [-0.04, 1.79, 18.42], [-2.6, 5.95, 19.05], [-1.76, 3.57, 19.24], [-1.62, 1.79, 19.59], [-0.92, 5.15, 19.59], [-1.48, 0.01, 19.94], [0.77, 4.35, 20.14], [-3.2, 1.79, 20.76], [-0.53, 1.99, 21.16], [-4.47, 2.95, 21.18], [-3.6, 6.38, 21.19], [-1.62, 5.04, 21.36], [-4.01, 3.46, 22.78], [-2.04, 2.09, 23.03], [-1.15, 5.61, 22.94], [0.34, 6.54, 23.01], [-2.53, 6.61, 23.36], [-0.9, 4.14, 23.88], [-0.18, 1.87, 24.48], [-4.11, 6.7, 24.71], [-4.72, 3.3, 24.49], [-4.07, 4.89, 24.99], [-3.13, 2.54, 25.07], [-1.78, 0.04, 25.52], [-4.32, 0.13, 26.06], [-2.91, 1.22, 26.35], [-2.01, 4.68, 25.78], [-0.36, 4.53, 27.37], [-7.89, 3.0, 6.87], [-8.16, 1.07, 8.01], [-7.42, 4.18, 8.01], [-6.01, 5.29, 8.0], [-8.57, 5.44, 8.49], [-7.12, 2.98, 9.34], [-6.21, 0.6, 9.06], [-4.78, 5.43, 9.39], [-5.6, 2.08, 9.86], [-4.61, 3.57, 9.74], [-9.27, 1.28, 10.21], [-6.28, 5.52, 10.78], [-9.14, 5.6, 11.13], [-7.65, 6.54, 11.18], [-8.27, 3.34, 11.24], [-6.3, 1.82, 11.5], [-8.64, 0.34, 12.84], [-5.27, 5.71, 13.03], [-5.8, 2.42, 13.04], [-9.74, 3.38, 13.06], [-7.07, 3.58, 13.45], [-5.62, 1.02, 14.08], [-8.79, 5.36, 14.27], [-8.65, 3.58, 14.62], [-9.35, 0.22, 14.62], [-8.51, 1.8, 14.97], [-6.27, 6.14, 15.17], [-4.82, 3.58, 15.79], [-7.56, 3.78, 16.19], [-6.09, 4.74, 16.21], [-6.61, 1.45, 16.22], [-10.06, 0.1, 16.41], [-5.62, 5.27, 17.81], [-9.07, 3.92, 18.0], [-9.59, 0.63, 18.01], [-8.12, 1.59, 18.03], [-5.45, 1.79, 18.42], [-8.02, 5.95, 19.05], [-7.18, 3.57, 19.24], [-7.03, 1.79, 19.59], [-6.33, 5.15, 19.59], [-6.89, 0.01, 19.94], [-4.65, 4.35, 20.14], [-8.61, 1.79, 20.76], [-5.94, 1.99, 21.16], [-9.88, 2.95, 21.18], [-9.01, 6.38, 21.19], [-7.06, 5.06, 21.4], [-9.31, 3.46, 22.76], [-7.43, 2.04, 22.99], [-6.64, 5.55, 23.03], [-5.17, 6.51, 23.09], [-7.93, 6.65, 23.54], [-6.45, 4.1, 24.01], [-5.64, 1.77, 24.33], [-0.13, 0.01, 24.74], [-10.01, 3.35, 24.41], [-9.38, 4.87, 25.09], [-8.49, 2.51, 25.21], [-5.7, 6.65, 25.87], [-9.83, 0.17, 26.29], [-8.26, 1.23, 26.46], [-7.29, 4.7, 26.12], [-5.57, 3.22, 26.68], [-7.37, 4.88, 38.96], [-8.12, 2.39, 38.95], [-6.41, 1.4, 39.21], [-5.71, 4.76, 37.66], [-5.85, 2.7, 37.58], [-6.96, 0.1, 37.58], [-8.31, 2.34, 36.12], [-7.19, 4.94, 36.12], [-4.37, 2.52, 36.08], [-7.75, 3.64, 34.56], [-6.98, 0.05, 34.57], [-5.83, 2.75, 34.56], [-7.16, 5.0, 33.07], [-8.3, 2.28, 33.07], [-6.41, 1.39, 33.07], [-5.73, 4.77, 31.56], [-5.88, 2.69, 31.5], [-6.96, 0.13, 31.45], [-8.3, 2.36, 30.09], [-7.18, 4.93, 30.06], [-4.43, 2.52, 29.87], [-7.85, 3.68, 28.49], [-6.84, 0.21, 28.41], [-5.99, 2.78, 28.39], [-0.62, 2.65, 38.96], [-1.37, 0.15, 38.95], [-9.09, 5.87, 39.21], [-9.78, 2.52, 37.66], [-9.93, 0.46, 37.58], [-9.63, 4.57, 37.58], [-1.55, 0.1, 36.12], [-0.44, 2.7, 36.12], [-8.44, 0.28, 36.08], [-1.0, 1.4, 34.56], [-9.66, 4.53, 34.57], [-9.91, 0.52, 34.56], [-0.44, 2.76, 33.06], [-1.56, 0.06, 33.06], [-9.07, 5.89, 33.09], [-9.75, 2.49, 31.59], [-9.89, 0.43, 31.48], [-9.58, 4.56, 31.55], [-1.48, 0.11, 30.16], [-0.44, 2.68, 30.18], [-8.43, 0.3, 29.82], [-0.92, 1.39, 28.52], [-9.7, 4.56, 28.57], [-10.07, 0.34, 28.45], [-4.69, 0.41, 38.96], [-4.05, 4.63, 38.95], [-2.34, 3.64, 39.21], [-3.03, 0.28, 37.66], [-1.78, 4.94, 37.58], [-2.88, 2.34, 37.58], [-4.23, 4.57, 36.12], [-4.51, 0.47, 36.12], [-0.29, 4.76, 36.08], [-3.67, 5.88, 34.56], [-2.91, 2.29, 34.57], [-1.76, 4.99, 34.56], [-4.51, 0.51, 33.06], [-4.25, 4.54, 33.05], [-2.35, 3.63, 33.08], [-3.04, 0.3, 31.56], [-1.82, 4.95, 31.52], [-2.92, 2.35, 31.5], [-4.28, 4.57, 30.08], [-4.56, 0.47, 30.08], [-0.25, 4.76, 30.1], [-3.66, 5.84, 28.53], [-2.67, 2.4, 28.65], [-1.85, 4.93, 28.73]], "relaxed_positions_A": [[-2.48, 3.0, 6.87], [-2.75, 1.07, 8.01], [-2.01, 4.18, 8.01], [-0.59, 5.29, 8.0], [-3.16, 5.44, 8.49], [-1.71, 2.98, 9.34], [-0.8, 0.6, 9.06], [0.63, 5.43, 9.39], [-0.19, 2.08, 9.86], [-10.02, 3.57, 9.74], [-3.85, 1.28, 10.21], [-0.86, 5.52, 10.78], [-3.72, 5.6, 11.13], [-2.24, 6.54, 11.18], [-2.86, 3.34, 11.24], [-0.89, 1.82, 11.5], [-3.23, 0.34, 12.84], [0.14, 5.71, 13.03], [-0.39, 2.42, 13.04], [-4.33, 3.38, 13.06], [-1.66, 3.58, 13.45], [-0.21, 1.02, 14.08], [-3.38, 5.36, 14.27], [-3.24, 3.58, 14.62], [-3.94, 0.22, 14.62], [-3.09, 1.8, 14.97], [-0.85, 6.14, 15.17], [0.6, 3.58, 15.79], [-2.15, 3.78, 16.19], [-0.67, 4.74, 16.21], [-1.2, 1.45, 16.22], [-4.65, 0.1, 16.41], [-0.21, 5.27, 17.81], [-3.65, 3.92, 18.0], [-4.18, 0.63, 18.01], [-2.71, 1.59, 18.03], [-0.04, 1.79, 18.42], [-2.6, 5.95, 19.05], [-1.76, 3.57, 19.24], [-1.62, 1.79, 19.59], [-0.92, 5.15, 19.59], [-1.48, 0.01, 19.94], [0.77, 4.35, 20.14], [-3.2, 1.79, 20.76], [-0.53, 1.99, 21.16], [-4.47, 2.95, 21.18], [-3.6, 6.38, 21.19], [-1.61, 5.04, 21.34], [-4.01, 3.43, 22.78], [-2.05, 2.06, 23.05], [-1.14, 5.6, 22.93], [0.35, 6.53, 23.01], [-2.51, 6.62, 23.34], [-0.89, 4.12, 23.87], [-0.18, 1.87, 24.48], [-4.12, 6.68, 24.67], [-4.74, 3.28, 24.52], [-4.07, 4.87, 24.95], [-3.13, 2.53, 25.08], [-1.79, 0.06, 25.51], [-4.33, 0.11, 26.03], [-2.94, 1.2, 26.35], [-2.04, 4.65, 25.76], [-0.34, 4.56, 27.31], [-7.89, 3.0, 6.87], [-8.16, 1.07, 8.01], [-7.42, 4.18, 8.01], [-6.01, 5.29, 8.0], [-8.57, 5.44, 8.49], [-7.12, 2.98, 9.34], [-6.21, 0.6, 9.06], [-4.78, 5.43, 9.39], [-5.6, 2.08, 9.86], [-4.61, 3.57, 9.74], [-9.27, 1.28, 10.21], [-6.28, 5.52, 10.78], [-9.14, 5.6, 11.13], [-7.65, 6.54, 11.18], [-8.27, 3.34, 11.24], [-6.3, 1.82, 11.5], [-8.64, 0.34, 12.84], [-5.27, 5.71, 13.03], [-5.8, 2.42, 13.04], [-9.74, 3.38, 13.06], [-7.07, 3.58, 13.45], [-5.62, 1.02, 14.08], [-8.79, 5.36, 14.27], [-8.65, 3.58, 14.62], [-9.35, 0.22, 14.62], [-8.51, 1.8, 14.97], [-6.27, 6.14, 15.17], [-4.82, 3.58, 15.79], [-7.56, 3.78, 16.19], [-6.09, 4.74, 16.21], [-6.61, 1.45, 16.22], [-10.06, 0.1, 16.41], [-5.62, 5.27, 17.81], [-9.07, 3.92, 18.0], [-9.59, 0.63, 18.01], [-8.12, 1.59, 18.03], [-5.45, 1.79, 18.42], [-8.02, 5.95, 19.05], [-7.18, 3.57, 19.24], [-7.03, 1.79, 19.59], [-6.33, 5.15, 19.59], [-6.89, 0.01, 19.94], [-4.65, 4.35, 20.14], [-8.61, 1.79, 20.76], [-5.94, 1.99, 21.16], [-9.88, 2.95, 21.18], [-9.01, 6.38, 21.19], [-7.07, 5.07, 21.38], [-9.3, 3.45, 22.76], [-7.44, 2.01, 23.0], [-6.63, 5.54, 23.01], [-5.15, 6.49, 23.02], [-7.92, 6.65, 23.51], [-6.46, 4.08, 23.96], [-5.65, 1.75, 24.29], [-0.13, 0.02, 24.75], [-10.0, 3.34, 24.42], [-9.38, 4.88, 25.08], [-8.49, 2.51, 25.23], [-5.75, 6.62, 25.7], [-9.82, 0.19, 26.3], [-8.19, 1.2, 26.44], [-7.29, 4.68, 26.05], [-5.56, 3.19, 26.6], [-7.38, 4.88, 38.95], [-8.13, 2.39, 38.94], [-6.42, 1.4, 39.2], [-5.72, 4.76, 37.65], [-5.86, 2.7, 37.56], [-6.96, 0.1, 37.56], [-8.31, 2.34, 36.11], [-7.2, 4.94, 36.11], [-4.38, 2.52, 36.07], [-7.75, 3.64, 34.54], [-6.99, 0.05, 34.56], [-5.84, 2.75, 34.55], [-7.18, 4.98, 33.04], [-8.3, 2.29, 33.04], [-6.41, 1.38, 33.05], [-5.73, 4.77, 31.55], [-5.87, 2.69, 31.48], [-6.93, 0.12, 31.41], [-8.34, 2.34, 30.03], [-7.19, 4.93, 30.03], [-4.45, 2.51, 29.83], [-7.85, 3.7, 28.41], [-6.82, 0.21, 28.48], [-6.01, 2.77, 28.33], [-0.63, 2.65, 38.95], [-1.38, 0.15, 38.94], [-9.09, 5.87, 39.2], [-9.79, 2.52, 37.65], [-9.94, 0.46, 37.56], [-9.64, 4.57, 37.56], [-1.56, 0.1, 36.11], [-0.44, 2.7, 36.11], [-8.45, 0.28, 36.07], [-1.0, 1.4, 34.54], [-9.67, 4.53, 34.56], [-9.91, 0.52, 34.55], [-0.44, 2.75, 33.04], [-1.58, 0.07, 33.04], [-9.09, 5.89, 33.08], [-9.75, 2.49, 31.58], [-9.92, 0.42, 31.46], [-9.6, 4.57, 31.52], [-1.47, 0.13, 30.11], [-0.39, 2.69, 30.12], [-8.44, 0.27, 29.83], [-0.95, 1.43, 28.43], [-9.72, 4.56, 28.53], [-10.07, 0.42, 28.46], [-4.7, 0.41, 38.95], [-4.05, 4.63, 38.94], [-2.34, 3.64, 39.2], [-3.04, 0.28, 37.65], [-1.79, 4.94, 37.56], [-2.89, 2.34, 37.56], [-4.24, 4.57, 36.11], [-4.52, 0.47, 36.11], [-0.3, 4.76, 36.07], [-3.68, 5.88, 34.54], [-2.92, 2.29, 34.56], [-1.76, 4.99, 34.55], [-4.51, 0.51, 33.04], [-4.25, 4.53, 33.04], [-2.35, 3.64, 33.06], [-3.05, 0.3, 31.52], [-1.79, 4.95, 31.49], [-2.93, 2.35, 31.48], [-4.32, 4.55, 30.03], [-4.58, 0.48, 30.05], [-0.26, 4.79, 30.06], [-3.63, 5.83, 28.51], [-2.68, 2.42, 28.64], [-1.86, 4.86, 28.68]], "largest_force_eV_per_A": 0.053}, "notes_on_the_results": {"warnings": ["CaGe₂O₅'s bare levels, and so the dipole, are those of its partly filled plane, and may be far from a real surface's. So may the line-up, where the crystals hardly bond.", "The joined cell has rearranged, moving an atom of O in CaGe₂O₅ by 3.6 Å, and another search could end elsewhere.", "The crystals have begun to react or mix, and the values include that. These atoms have lost at least half of their shortest bonds to their own crystal, and are bonded to the other: 1 O of CaGe₂O₅ (from Ge to Mo)."]}, "run_times": ["structure search with the learned potential PET-MAD and D3 (200 atoms): 912 s on 16 vCPUs (AMD EPYC).", "r²SCAN+rVV10 potentials and edges of a bulk crystal in our DFT code (16 atoms): 7 s on 16 vCPUs (AMD EPYC).", "HSE06 band edges of a bulk crystal in our DFT code (16 atoms): 16 s on 16 vCPUs (AMD EPYC).", "r²SCAN+rVV10 relaxation of a slab in our DFT code, 5 runs (72 to 200 atoms): 71 to 2,581 s each on 16 vCPUs (AMD EPYC, Intel Xeon).", "r²SCAN+rVV10 single point of a slab in our DFT code, 2 runs (200 atoms): 369 to 469 s each on 60 vCPUs (AMD EPYC, Intel Xeon).", "r²SCAN+rVV10 single point of a slab in our DFT code, 3 runs (72 to 128 atoms): 79 to 166 s each on 16 vCPUs (AMD EPYC)."]}